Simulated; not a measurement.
{"material": "Pmc2₁ ScAlN₂(100) [wurtzite (11-20)] on P-3m1 Ba₅Ta₄O₁₅(0001)", "family": "junctions of semiconductors and insulators", "design": {"substrate": "Ba5Ta4O15", "film": "ScAlN2", "fit": 1}, "method": "One abrupt interface between two stoichiometric slabs in vacuum, at 0 K, with the film strained to the substrate. Indices are on the axes of each space group's standard setting. Each crystal was relaxed beforehand in r²SCAN+rVV10 in VASP. The learned potential PET-MAD ranked its faces and endings, and with D3 chose the arrangement, and but for magnetic metals and some other magnets set the film's thinning and inner displacements and each slab's far face, which DFT holds as they are. r²SCAN+rVV10 in our DFT code (PAW, 480 eV, dipole correction) relaxed up to 6 Å on each side of the interface, and the same atoms of each slab alone, for up to three pairs of endings. The values are those of the pair with the highest work of separation less the cost of its two cuts, which is the potential's less what the bare slabs gain in DFT. Band edges are those of the unstrained bulk crystals in HSE06, plus any spin–orbit shift from r²SCAN in VASP, lined up by the atoms' potentials in each slab's middle, and followed to the interface along any field there.", "check_against_measurements": {"summary": "The valence offsets were compared with published measurements on 103 pairs, whatever face was measured, and the conduction offsets on 40, many of them derived from measured gaps. They were 0.91 and 0.93 eV off (root mean square). Half of the valence offsets were within 0.38 eV, but 19 missed by over 1 eV, and the worst by 3.9 eV. Sorted afterwards, those with a face that is said to be made neutral by a partly filled plane, or with a warning of a field, did no better than predicting no change, and those with a gap of over 6 eV were about 1.2 eV off. The work and the dipole are unchecked. About a fifth of the library was added after this comparison: most of its magnets, ordered alloys and semimetals, every crystal of over 24 atoms, and those with Pr, Nd or a noble gas.", "properties": {"valence offset": {"bar": "missed, with a mean error in a change of 0.92 eV, against a bar of 0.35 and 1.76 for predicting no change", "least_change_taken_as_resolved": "0.95 eV"}, "conduction offset": {"bar": "missed, with a mean error in a change of 0.70 eV, against a bar of 0.35 and 1.42 for predicting no change", "least_change_taken_as_resolved": "0.95 eV"}}}, "warnings": ["Under this face, ScAlN₂'s ordered cell has planes with unlike shares of Sc and Al, where a random alloy's are alike. So its bare levels and the values belong to this ordering and ending, and needn't be the alloy's.", "ScAlN₂ is a small ordered cell, which stands for a crystal whose mixed atoms are usually disordered. Its gap and band edges may differ from a random one's by a few tenths of an eV.", "Nothing tests how far the two crystals would react in time, or whether this interface could be grown. Other faces, endings or oxygen contents can give very different values."], "substrate": {"formula": "Ba5Ta4O15", "space_group": "P-3m1", "lattice_lengths_A": [5.779, 5.779, 11.782], "face": "(0001)", "cells_in_the_ending": 1, "outer_planes_before_relaxing": "Ba, O₃ at 0.5 Å, Ta at 1.4 Å, BaO₃ at 2.8 Å", "on_the_relaxed_bare_face": "each element's outermost atom lies at a depth of 0.0 Å for Ba, 0.3 Å for O and 1.2 Å for Ta", "hse06_gap_eV": 4.35, "r2scan_rvv10_gap_without_spin_orbit_coupling_eV": 3.53, "spin_orbit_coupling_included": true, "bare_ionisation_energy_eV": 5.79, "bare_electron_affinity_eV": 1.44}, "film": {"formula": "ScAlN2", "space_group": "Pmc2_1", "lattice_lengths_A": [3.322, 5.916, 4.934], "face": "(100)", "cells_in_the_ending": 1, "outer_planes_before_relaxing": "Sc₂N₂, Al₂N₂ at 1.7 Å", "on_the_relaxed_bare_face": "each element's outermost atom lies at a depth of 0.0 Å for Sc, 0.1 Å for N and 1.7 Å for Al", "note": "The lattice lengths are the unstrained crystal's, and the bare levels the strained film's.", "hse06_gap_eV": 4.21, "r2scan_rvv10_gap_without_spin_orbit_coupling_eV": 3.37, "spin_orbit_coupling_included": false, "bare_ionisation_energy_eV": 3.89, "bare_electron_affinity_eV": -0.32}, "fit": "2 cells of ScAlN₂(100) on 2 of Ba₅Ta₄O₁₅(0001), with [010] along [11-20], in 57.8 Å² and 192 atoms; the film is strained by +1.4% and −2.3% in the plane and +0.7% along its normal", "values": {"valence_offset_eV": 3.14, "conduction_offset_eV": 3.01, "work_of_separation_J_per_m2": 0.83, "shortest_distance_across_A": 2.27, "interface_dipole_eV": 1.24, "alignment": "staggered (type II), with the lower conduction edge in Ba₅Ta₄O₁₅ and the higher valence edge in ScAlN₂"}, "standard_errors": {}, "definitions": {"valence_offset_eV": "The film's valence edge less the substrate's.", "conduction_offset_eV": "The film's conduction edge less the substrate's.", "work_of_separation_J_per_m2": "The energy to part the interface into two relaxed slabs, with the film still strained.", "shortest_distance_across_A": "The shortest distance between an atom of the substrate and one of the film.", "interface_dipole_eV": "How far joining raises the film's levels against the substrate's, from where a common vacuum level puts them."}, "search": ["the learned potential PET-MAD, with D3's dispersion, relaxed 32 placings of 2 pairs of endings, and has a work of separation of 0.97 J/m² for this one", "Ba₅Ta₄O₁₅ ends, before relaxing and in one cell of its face, in Ba, O₃ at 0.5 Å, Ta at 1.4 Å, BaO₃ at 2.8 Å", "ScAlN₂ ends, before relaxing and in one cell of its face, in Sc₂N₂, Al₂N₂ at 1.7 Å", "ScAlN₂'s indices are on its ordered cell's axes, and its (100) is the (11-20) face of its parent wurtzite"], "other_endings": ["in the same DFT with ScAlN₂ ending in Al₂N₂, Sc₂N₂ at 1.7 Å, which ranks 0.07 J/m² behind: valence offset +1.76 eV, conduction offset +1.63 eV, dipole +2.80 eV and work of separation 0.76 J/m², with a bare ionisation energy of 6.83 eV for ScAlN₂ and Al–O nearest across (its joined cell's furthest atom, of Al, moved 0.70 Å)"], "bonding": "shortest distance across 2.27 Å (Sc–O, the film's atom first); contacts within 1.17 times their covalent radii and 0.7 Å of both atoms' shortest: Sc–O 5.2 per nm² at 2.27–2.41 Å, N–Ba 5.2 per nm² at 2.55–3.30 Å, Sc–Ba 1.7 per nm² at 2.91 Å", "structure": {"cell_A": [[5.779, 0.0, 0.0], [0.0, 10.01, 0.0], [0.0, 0.0, 56.0]], "symbols": "Ba O O O Ta Ba O O O Ta Ba O O O Ta O O O Ba Ta O O O Ba Ba O O O Ta Ba O O O Ta Ba O O O Ta O O O Ba Ta O O O Ba Ba O O O Ta Ba O O O Ta Ba O O O Ta O O O Ba Ta O O O Ba Ba O O O Ta Ba O O O Ta Ba O O O Ta O O O Ba Ta O O O Ba Al Al N N Sc Sc N N Al Al N N Sc Sc N N Al Al N N Sc Sc N N Al Al N N Sc Sc N N Al Al N N Sc Sc N N Al Al N N Sc Sc N N Al Al N N Sc Sc N N Al Al N N Sc Sc N N Al Al N N Sc Sc N N Al Al N N Sc Sc N N Al Al N N Sc Sc N N Al Al N N Sc Sc N N", "substrate_atoms": 96, "positions_from_the_learned_potential_A": [[0.0, 3.34, 6.88], [2.89, 3.37, 7.2], [1.41, 0.82, 7.19], [4.36, 0.81, 7.2], [5.78, 0.0, 8.04], [2.89, 1.67, 9.21], [5.78, 1.7, 9.51], [1.42, 4.15, 9.51], [4.37, 4.15, 9.51], [5.78, 3.34, 10.56], [0.0, 0.0, 11.78], [4.33, 2.5, 11.78], [1.44, 2.5, 11.78], [-0.0, 5.0, 11.78], [2.89, 1.67, 13.0], [2.89, 3.32, 14.03], [1.46, 0.84, 14.03], [4.32, 0.84, 14.03], [-0.0, 3.34, 14.28], [0.0, 0.0, 15.48], [-0.0, 1.64, 16.34], [1.47, 4.18, 16.34], [4.31, 4.18, 16.34], [2.89, 1.67, 16.87], [-0.0, 3.34, 18.48], [2.89, 3.36, 19.01], [1.42, 0.82, 19.01], [4.36, 0.82, 19.01], [0.0, 0.0, 19.86], [2.89, 1.67, 21.07], [5.78, 1.68, 21.31], [1.43, 4.16, 21.31], [4.35, 4.16, 21.31], [-0.0, 3.34, 22.34], [0.0, 0.0, 23.56], [4.33, 2.5, 23.56], [1.44, 2.5, 23.56], [-0.0, 5.0, 23.56], [2.88, 1.66, 24.73], [2.91, 3.29, 25.85], [1.44, 0.85, 25.74], [4.25, 0.8, 25.87], [5.74, 3.33, 26.05], [0.09, 9.98, 27.27], [0.07, 1.64, 28.01], [1.35, 4.2, 27.99], [4.16, 4.18, 28.3], [3.0, 1.7, 28.19], [2.89, 8.35, 6.88], [0.0, 8.38, 7.2], [4.3, 5.83, 7.19], [1.47, 5.81, 7.2], [2.89, 5.01, 8.04], [5.78, 6.67, 9.21], [2.89, 6.71, 9.51], [4.31, 9.16, 9.51], [1.48, 9.16, 9.51], [2.89, 8.34, 10.56], [2.89, 5.0, 11.78], [1.44, 7.51, 11.78], [4.33, 7.51, 11.78], [2.89, -0.0, 11.78], [-0.0, 6.67, 13.0], [5.78, 8.32, 14.03], [4.35, 5.85, 14.03], [1.43, 5.85, 14.03], [2.89, 8.34, 14.28], [2.89, 5.0, 15.48], [2.89, 6.65, 16.34], [4.36, 9.19, 16.34], [1.42, 9.19, 16.34], [-0.0, 6.67, 16.87], [2.89, 8.34, 18.48], [5.78, 8.37, 19.01], [4.31, 5.83, 19.01], [1.47, 5.83, 19.01], [2.89, 5.0, 19.86], [-0.0, 6.67, 21.07], [2.89, 6.69, 21.31], [4.32, 9.17, 21.31], [1.46, 9.17, 21.31], [2.89, 8.34, 22.34], [2.89, 5.0, 23.56], [1.44, 7.51, 23.56], [4.33, 7.51, 23.56], [2.89, -0.0, 23.56], [0.01, 6.68, 24.76], [5.78, 8.32, 25.83], [4.38, 5.88, 25.92], [1.47, 5.88, 25.79], [2.92, 8.32, 26.09], [2.8, 5.02, 27.3], [2.68, 6.59, 28.34], [4.61, 9.13, 28.4], [1.62, 9.34, 28.0], [5.64, 6.56, 28.55], [1.11, 9.35, 48.81], [5.45, 6.84, 48.81], [1.26, 1.09, 49.12], [5.3, 8.59, 49.12], [2.3, 1.67, 47.48], [4.27, 9.18, 47.49], [2.19, 8.82, 47.4], [4.37, 1.31, 47.4], [1.31, 9.27, 45.74], [5.25, 6.77, 45.74], [1.23, 1.13, 45.79], [5.33, 8.64, 45.79], [2.26, 1.68, 44.1], [4.3, 9.19, 44.1], [2.21, 8.84, 44.1], [4.34, 1.35, 44.1], [1.33, 9.27, 42.43], [5.24, 6.77, 42.43], [1.21, 1.13, 42.43], [5.35, 8.65, 42.43], [2.26, 1.68, 40.76], [4.3, 9.19, 40.76], [2.21, 8.84, 40.76], [4.34, 1.35, 40.76], [1.33, 9.27, 39.09], [5.24, 6.77, 39.09], [1.21, 1.13, 39.09], [5.35, 8.65, 39.09], [2.26, 1.68, 37.41], [4.3, 9.19, 37.42], [2.21, 8.84, 37.41], [4.34, 1.35, 37.41], [1.33, 9.27, 35.74], [5.24, 6.77, 35.74], [1.21, 1.13, 35.74], [5.35, 8.65, 35.74], [2.27, 1.76, 34.14], [4.31, 9.12, 34.01], [2.24, 8.72, 34.16], [4.32, 1.31, 34.12], [1.38, 9.17, 32.52], [5.31, 6.71, 32.33], [1.16, 1.04, 32.6], [5.4, 8.59, 32.3], [2.25, 1.45, 31.02], [4.44, 9.37, 30.62], [2.49, 8.97, 30.99], [4.32, 1.39, 30.86], [1.11, 4.34, 48.81], [5.45, 1.84, 48.81], [1.26, 6.09, 49.12], [5.3, 3.59, 49.12], [2.3, 6.68, 47.48], [4.27, 4.18, 47.49], [2.19, 3.81, 47.4], [4.37, 6.31, 47.4], [1.31, 4.26, 45.74], [5.25, 1.76, 45.74], [1.23, 6.14, 45.79], [5.33, 3.64, 45.79], [2.26, 6.69, 44.1], [4.3, 4.19, 44.1], [2.21, 3.83, 44.1], [4.34, 6.35, 44.1], [1.33, 4.26, 42.43], [5.24, 1.77, 42.43], [1.21, 6.13, 42.43], [5.35, 3.65, 42.43], [2.26, 6.69, 40.76], [4.3, 4.19, 40.76], [2.21, 3.83, 40.76], [4.34, 6.35, 40.76], [1.33, 4.26, 39.09], [5.24, 1.77, 39.09], [1.21, 6.13, 39.09], [5.35, 3.65, 39.09], [2.26, 6.69, 37.41], [4.3, 4.19, 37.42], [2.21, 3.83, 37.41], [4.34, 6.35, 37.41], [1.33, 4.26, 35.74], [5.24, 1.77, 35.74], [1.21, 6.13, 35.74], [5.35, 3.65, 35.74], [2.28, 6.58, 34.03], [4.35, 4.22, 34.04], [2.24, 3.92, 34.09], [4.41, 6.36, 34.05], [1.38, 4.25, 32.34], [5.22, 1.76, 32.49], [1.33, 6.14, 32.2], [5.39, 3.63, 32.38], [2.55, 6.87, 30.63], [4.26, 3.91, 30.64], [2.35, 3.49, 30.95], [4.39, 6.14, 30.8]], "relaxed_positions_A": [[0.0, 3.34, 6.88], [2.89, 3.37, 7.2], [1.41, 0.82, 7.19], [4.36, 0.81, 7.2], [5.78, 0.0, 8.04], [2.89, 1.67, 9.21], [5.78, 1.7, 9.51], [1.42, 4.15, 9.51], [4.37, 4.15, 9.51], [5.78, 3.34, 10.56], [0.0, 0.0, 11.78], [4.33, 2.5, 11.78], [1.44, 2.5, 11.78], [0.0, 5.0, 11.78], [2.89, 1.67, 13.0], [2.89, 3.32, 14.03], [1.46, 0.84, 14.03], [4.32, 0.84, 14.03], [0.0, 3.34, 14.28], [0.0, 0.0, 15.48], [0.0, 1.64, 16.34], [1.47, 4.18, 16.34], [4.31, 4.18, 16.34], [2.89, 1.67, 16.87], [0.0, 3.34, 18.48], [2.89, 3.36, 19.01], [1.42, 0.82, 19.01], [4.36, 0.82, 19.01], [0.0, 0.0, 19.86], [2.89, 1.67, 21.07], [5.78, 1.68, 21.31], [1.43, 4.16, 21.31], [4.35, 4.16, 21.31], [0.0, 3.34, 22.34], [0.0, 0.0, 23.56], [4.33, 2.5, 23.56], [1.44, 2.5, 23.56], [0.0, 5.0, 23.56], [2.88, 1.66, 24.77], [2.91, 3.3, 25.84], [1.43, 0.85, 25.73], [4.26, 0.79, 25.86], [5.74, 3.32, 26.06], [0.09, 9.98, 27.29], [0.05, 1.64, 28.01], [1.35, 4.2, 27.98], [4.16, 4.18, 28.29], [3.02, 1.72, 28.26], [2.89, 8.35, 6.88], [0.0, 8.38, 7.2], [4.3, 5.83, 7.19], [1.47, 5.81, 7.2], [2.89, 5.01, 8.04], [5.78, 6.67, 9.21], [2.89, 6.71, 9.51], [4.31, 9.16, 9.51], [1.48, 9.16, 9.51], [2.89, 8.34, 10.56], [2.89, 5.0, 11.78], [1.44, 7.51, 11.78], [4.33, 7.51, 11.78], [2.89, 0.0, 11.78], [0.0, 6.67, 13.0], [5.78, 8.32, 14.03], [4.35, 5.85, 14.03], [1.43, 5.85, 14.03], [2.89, 8.34, 14.28], [2.89, 5.0, 15.48], [2.89, 6.65, 16.34], [4.36, 9.19, 16.34], [1.42, 9.19, 16.34], [0.0, 6.67, 16.87], [2.89, 8.34, 18.48], [5.78, 8.37, 19.01], [4.31, 5.83, 19.01], [1.47, 5.83, 19.01], [2.89, 5.0, 19.86], [0.0, 6.67, 21.07], [2.89, 6.69, 21.31], [4.32, 9.17, 21.31], [1.46, 9.17, 21.31], [2.89, 8.34, 22.34], [2.89, 5.0, 23.56], [1.44, 7.51, 23.56], [4.33, 7.51, 23.56], [2.89, 0.0, 23.56], [0.01, 6.68, 24.8], [5.79, 8.33, 25.83], [4.38, 5.88, 25.91], [1.48, 5.88, 25.78], [2.94, 8.32, 26.13], [2.8, 5.03, 27.32], [2.67, 6.59, 28.34], [4.62, 9.11, 28.4], [1.64, 9.37, 28.0], [5.63, 6.52, 28.64], [1.08, 9.34, 48.84], [5.42, 6.84, 48.84], [1.23, 1.08, 49.14], [5.27, 8.59, 49.14], [2.27, 1.67, 47.51], [4.23, 9.18, 47.51], [2.16, 8.81, 47.42], [4.34, 1.3, 47.42], [1.28, 9.26, 45.76], [5.22, 6.76, 45.76], [1.2, 1.13, 45.81], [5.3, 8.64, 45.81], [2.22, 1.68, 44.12], [4.27, 9.19, 44.13], [2.18, 8.83, 44.12], [4.31, 1.34, 44.12], [1.3, 9.26, 42.45], [5.21, 6.77, 42.45], [1.18, 1.12, 42.45], [5.32, 8.65, 42.45], [2.22, 1.68, 40.78], [4.27, 9.19, 40.78], [2.18, 8.83, 40.78], [4.31, 1.34, 40.78], [1.3, 9.26, 39.11], [5.21, 6.77, 39.11], [1.18, 1.12, 39.11], [5.32, 8.65, 39.11], [2.22, 1.68, 37.44], [4.27, 9.19, 37.44], [2.18, 8.83, 37.44], [4.31, 1.34, 37.44], [1.3, 9.26, 35.76], [5.21, 6.77, 35.76], [1.18, 1.12, 35.76], [5.32, 8.65, 35.76], [2.25, 1.75, 34.16], [4.28, 9.11, 34.04], [2.21, 8.72, 34.18], [4.29, 1.29, 34.13], [1.36, 9.17, 32.54], [5.28, 6.71, 32.36], [1.13, 1.04, 32.61], [5.38, 8.6, 32.31], [2.18, 1.46, 31.03], [4.41, 9.36, 30.65], [2.46, 8.95, 31.01], [4.27, 1.39, 30.87], [1.08, 4.34, 48.84], [5.42, 1.83, 48.84], [1.23, 6.09, 49.14], [5.27, 3.58, 49.14], [2.27, 6.67, 47.51], [4.23, 4.17, 47.51], [2.16, 3.81, 47.42], [4.34, 6.31, 47.42], [1.28, 4.26, 45.76], [5.22, 1.76, 45.76], [1.2, 6.13, 45.81], [5.3, 3.63, 45.81], [2.22, 6.68, 44.12], [4.27, 4.18, 44.13], [2.18, 3.83, 44.12], [4.31, 6.35, 44.12], [1.3, 4.26, 42.45], [5.21, 1.76, 42.45], [1.18, 6.13, 42.45], [5.32, 3.64, 42.45], [2.22, 6.68, 40.78], [4.27, 4.18, 40.78], [2.18, 3.83, 40.78], [4.31, 6.35, 40.78], [1.3, 4.26, 39.11], [5.21, 1.76, 39.11], [1.18, 6.13, 39.11], [5.32, 3.64, 39.11], [2.22, 6.68, 37.44], [4.27, 4.18, 37.44], [2.18, 3.83, 37.44], [4.31, 6.35, 37.44], [1.3, 4.26, 35.76], [5.21, 1.76, 35.76], [1.18, 6.13, 35.76], [5.32, 3.64, 35.76], [2.25, 6.58, 34.06], [4.32, 4.21, 34.06], [2.21, 3.9, 34.11], [4.38, 6.35, 34.06], [1.35, 4.24, 32.37], [5.18, 1.76, 32.52], [1.31, 6.14, 32.22], [5.36, 3.63, 32.4], [2.52, 6.85, 30.67], [4.24, 3.91, 30.68], [2.3, 3.5, 30.94], [4.36, 6.13, 30.82]], "largest_force_eV_per_A": 0.075}, "run_times": ["structure search with the learned potential PET-MAD and D3 (192 atoms): 446 s on 16 vCPUs (AMD EPYC).", "r²SCAN+rVV10 potentials and edges of a bulk crystal in our DFT code, 2 runs (8 to 24 atoms): 4 to 6 s each on 16 vCPUs (AMD EPYC).", "HSE06 band edges of a bulk crystal in our DFT code (24 atoms): 8 s on 60 vCPUs (AMD EPYC).", "HSE06 band edges of a bulk crystal in our DFT code (8 atoms): 5 s on 16 vCPUs (AMD EPYC).", "r²SCAN+rVV10 relaxation of a slab in our DFT code, 5 runs (96 to 192 atoms): 62 to 1,251 s each on 16 vCPUs (AMD EPYC).", "r²SCAN+rVV10 single point of a slab in our DFT code, 5 runs (96 to 192 atoms): 31 to 206 s each on 16 vCPUs (AMD EPYC, Intel Xeon)."]}